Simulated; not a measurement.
{"formula": "RaAu2F12", "space_group": "P-4m2", "property": "orbital make-up of the electronic states", "method": {"name": "r²SCAN+rVV10, with Löwdin's projections of the states", "program": "our DFT code", "known_error": "In our tests on 61 crystals, our DFT code and VASP agreed within 0.05 eV on a centre and 1 point on a share nine times in ten, but another choice of orbitals often changes a share by 10 to 60% of itself, and typically moves a centre by 0.1 eV, or by 0.3 for an early metal's d and 0.7 for a metal's p."}, "notes": ["Our DFT code projects the states on free atoms' orbitals, made orthogonal by Löwdin's method, and our own script averages over energy, so counts and shares are approximate.", "A shell's centre is the mean energy of the middle 80% of its filled states, over all its element's atoms, and its marks are the means around their 10% and 90% points. Its count includes its share of the bonds, so a formally empty shell has one too.", "What a shell has below the lowest energy that is counted, as in the 2s bands of N, O and F, is left out, so its count can be short.", "Energies are from the valence-band top, and states are counted down to −12 eV. A shell may have gaps between its marks, so its centre is a mean and needn't be a level. Weight in a distant band can pull a mark far out, and the centre too.", "The shares of the highest filled and the lowest empty state are means over any states that are degenerate with them. Those within 0.3 eV can differ, since a flatter band nearby can outweigh that state.", "The rest of the states lies in shells that aren't named, such as most elements' outer s, or in no orbital, as between the atoms. Most metals' empty p shells aren't projected on, so their neighbours' counts and shares take in part of that weight.", "The empty d shell of Ra is projected on for the shares, and not for the counts.", "The d shell of Ra is wide enough to take in part of the neighbours' states, so its weight in the filled states can be too high.", "These states are calculated without spin–orbit coupling, which would split Au 5d.", "The remaining notes are on the crystal's structure and ground state.", "Rough estimates, from structures that learned potentials relaxed, put some other structures of this formula higher, and DFT didn't calculate them.", "Nearly all the compounds of Ra from which the hull is built are copies of like elements' compounds, so a missing competing phase is likelier than usual.", "In our tests on compounds of Rh, Ir, Pd, Pt or Au with oxygen or a halogen, the gap in r²SCAN+rVV10 was typically 30 to 50% narrower than HSE06's, which may itself be too wide."], "values": {"filled_shells": {"Au 5d": {"electrons_per_atom": 7.9, "centre_eV": -5.13, "lower_mark_eV": -6.7, "upper_mark_eV": -0.4}, "F 2p": {"electrons_per_atom": 5.5, "centre_eV": -2.19, "lower_mark_eV": -5.4, "upper_mark_eV": -0.6}}, "shares_within_0.3_eV_of_the_valence_band_top_percent": {"F 2p": 76, "Au 5d": 22, "the rest": 1}, "shares_within_0.3_eV_of_the_conduction_band_bottom_percent": {"F 2p": 53, "Au 5d": 42, "Ra 6d": 1, "the rest": 4}, "shares_of_the_highest_filled_state_percent": {"F 2p": 77, "Au 5d": 22, "the rest": 1}, "shares_of_the_lowest_empty_state_percent": {"F 2p": 50, "Au 5d": 44, "Ra 6d": 2, "the rest": 5}}, "structure": {"cell": {"a": 6.309, "c": 6.537}, "sites": [["Ra", "1a", 0, 0, 0], ["Au", "2g", 0, 0.5, 0.2917], ["F", "2g", 0, 0.5, -0.0033], ["F", "2g", 0, 0.5, 0.5809], ["F", "8l", 0.206, 0.2779, 0.2835]], "relaxed_in": "r²SCAN+rVV10", "starting_structure": "a guess, made by putting other elements into another crystal's structure, with its cell estimated from like compounds, by learned potentials and a fit to DFT's volumes"}, "ground_state": {"method": "r²SCAN+rVV10", "program": "our DFT code", "energy_above_hull_meV_per_atom": 0, "magnetic_order": "none"}, "run_times": {"this_property": ["Our DFT code, r²SCAN+rVV10 single point with density of states, 2 runs (15 atoms, 4×4×4 k-mesh, 9×9×9 k-mesh for the density of states): 37 to 40 s each on 16 vCPUs (Intel Xeon).", "Of these, the runs added for the analysis of the shells (methods run: r²SCAN+rVV10) used 9.9 vCPU-minutes.", "Of these, the runs added for the analysis of the band edges (methods run: r²SCAN+rVV10) used 11 vCPU-minutes.", "A calculation may also rest on runs that weren't added for it."]}}